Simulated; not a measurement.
{"formula": "Fr2PtF6", "space_group": "P-3m1", "property": "electric field gradients and quadrupole couplings", "method": {"name": "r²SCAN", "program": "dft", "known_error": "In our tests on 74 crystals, 83 quadrupole couplings of various elements lay typically 10% from the measured ones, and within 25% four times in five, though small ones can be far off."}, "notes": ["The gradients are for atoms at rest. Vzz is the tensor's principal value of largest size.", "Spin–orbit coupling is left out, which can move the gradients at and beside Pt. In our tests it moved some heavy elements' by next to nothing, and Bi's in Bi₂Se₃ by over half.", "We haven't compared a gradient at Fr with measurement, so the known error doesn't cover it.", "The remaining notes are on the crystal's structure and ground state.", "Nearly all the compounds of Fr from which the hull is built are copies of like elements' compounds, so a missing competing phase is likelier than usual.", "In our tests on compounds of Rh, Ir, Pd, Pt or Au with oxygen or a halogen, the gap in r²SCAN was typically 30 to 50% narrower than HSE06's, which may itself be too wide.", "With spin–orbit coupling a gap in r²SCAN is usually too narrow, so it needn't be nearer the real one than the gap without."], "values": {"sites": {"Fr": {"Vzz_1e21_V_per_m2": 6.45, "asymmetry": 0.0}, "Pt": {"Vzz_1e21_V_per_m2": null}, "F": {"Vzz_1e21_V_per_m2": 21.4, "asymmetry": 0.04, "Vzz_axis": "towards a neighbouring Pt"}}}, "structure": {"cell": {"a": 6.362, "c": 5.102}, "sites": [["Fr", "2d", "1/3", "2/3", 0.2952], ["Pt", "1a", 0, 0, 0], ["F", "6i", 0.1479, 0.8521, 0.7895]], "relaxed_in": "r²SCAN", "starting_structure": "a guess, made by putting other elements into another crystal's structure, with its cell estimated from like compounds, by learned potentials and a fit to DFT's volumes"}, "ground_state": {"method": "r²SCAN", "program": "dft", "energy_above_hull_meV_per_atom": 0, "magnetic_order": "none"}, "notes_on_the_results": {"notes": ["In 10²¹ V/m², Vzz comes out as −2.41 (asymmetry 0.00) at Pt. That isn't given as a value, since it's what is left of large parts that cancel, on which our codes have disagreed.", "Among the atoms of F, Vzz lies along 3 different directions.", "By Löwdin's projections, F's p orbital along the axis of Vzz holds 1.67 electrons, and the two across it 1.98 each on average. These counts move charge from anions to cations, so they compare only between sites with like neighbours, and to about 0.03 electron. In our tests such counts followed large changes of a gradient, but not always those of about 10%."]}, "run_times": {"this_property": ["r²SCAN single point with electric field gradients (9 atoms, 243 k-points): 16 s on 4 vCPUs (Intel Xeon).", "r²SCAN single point (9 atoms, 243 k-points): 22 s on 4 vCPUs (Intel Xeon).", "Together these used 2.5 vCPU-minutes."]}}